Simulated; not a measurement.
{"material": "I4/mmm WSi₂(001) on Fm-3m NaBr(100)", "family": "metals on semiconductors and insulators", "design": {"substrate": "NaBr", "film": "WSi2", "fit": 1}, "method": "One abrupt interface between two stoichiometric slabs in vacuum, at 0 K, with the film strained to the substrate. Indices are on the axes of each space group's standard setting. Each crystal was relaxed beforehand in r²SCAN+rVV10 in VASP. The learned potential PET-MAD ranked its faces and endings, and with D3 chose the arrangement, and but for magnetic metals and some other magnets set the film's thinning and inner displacements and each slab's far face, which DFT holds as they are. r²SCAN+rVV10 in our DFT code (PAW, 480 eV, dipole correction) relaxed up to 6 Å on each side of the interface, and the same atoms of each slab alone, for up to three pairs of endings. The values are those of the pair with the highest work of separation less the cost of its two cuts, which is the potential's less what the bare slabs gain in DFT. Band edges are those of the unstrained bulk crystals in HSE06, plus any spin–orbit shift from r²SCAN in VASP, lined up by the atoms' potentials in each slab's middle, and followed to the interface along any field there.", "check_against_measurements": {"summary": "The barriers were compared with published measurements on 249 pairs, whatever face was measured and with a pair's two barriers related by its measured gap, and were 0.45 eV off for electrons and 0.53 for holes (root mean square), with the largest misses on wide gaps. Their differences between two substrates under one metal beat predicting none, though for electrons only narrowly without the gaps of over 5 eV, but those between two metals on one substrate didn't: they were 0.44 eV off against 0.38, though 70% of those measured at 0.2 eV or more had the right sign. The works were compared with those of 62 pairs, mostly from liquid drops on ceramics or glass and then raised by 28% (the median by which the solid metals' calculated surface energies exceed their liquids' measured surface tensions), and were 0.76 J/m² too high on average, most of all on nitrides, SiC and diamond, and their differences were worse than predicting none (1.04 against 0.54 J/m²). The dipole is unchecked. Where two metals' barriers were calculated to differ by 0.65 eV or more, the measured difference was typically a third of that, so a ranking of metals is the calculation's, and may not hold in real contacts. The 25 electron barriers that were calculated at 0.6 eV or less, with 1.5 eV or more for holes, were 0.5 eV too low on average. About a fifth of the library was added after this comparison: most of its magnets, ordered alloys and semimetals, every crystal of over 24 atoms, and those with Pr, Nd or a noble gas. Eleven electron barriers with those metals, seven of them Cr's, were then 0.77 eV off, or 0.43 without Cr on BN, which was 2.2 eV too low. Three more were stopped unfinished.", "properties": {"electron barrier": {"bar": "missed, with an error in a change of substrate of 0.63 eV, against a bar of 0.40 and 1.31 for predicting no change", "least_change_taken_as_resolved": "0.65 eV"}, "hole barrier": {"bar": "missed, with an error in a change of substrate of 0.80 eV, against a bar of 0.40 and 1.71 for predicting no change", "least_change_taken_as_resolved": "0.8 eV"}}, "failed": {"a barrier's change between two metals on one substrate": "an error of 0.44 eV, against a bar of 0.40 and 0.38 for predicting no change", "work of separation": "an error in a change of 1.04 J/m², against a bar of 0.45 and 0.54 for predicting no change"}}, "known_limit": "Against measurements of liquid metals on crystals with a gap, this method's works of separation did worse than predicting no change. They are those of ideal, clean faces, and can be many times the measured ones, above all on diamond, SiC and nitrides. Our DFT code often warns that a k-mesh, which is shifted off Γ, lacks the crystal's symmetry. For 107 bulk crystals with that warning, the HSE06 gaps were within 0.1 eV of VASP's. Its effect on the slabs is untested.", "warnings": ["Nothing tests how far the two crystals would react in time, or whether this interface could be grown. Other faces, endings or oxygen contents can give very different values."], "substrate": {"formula": "NaBr", "space_group": "Fm-3m", "lattice_lengths_A": [5.89, 5.89, 5.89], "face": "(100)", "cells_in_the_ending": 1, "outer_planes_before_relaxing": "NaBr, NaBr at 2.9 Å", "on_the_relaxed_bare_face": "each element's outermost atom lies at a depth of 0.0 Å for Br and 0.1 Å for Na", "hse06_gap_eV": 5.34, "r2scan_rvv10_gap_without_spin_orbit_coupling_eV": 5.01, "spin_orbit_coupling_included": true, "bare_ionisation_energy_eV": 6.88, "bare_electron_affinity_eV": 1.54}, "film": {"formula": "WSi2", "space_group": "I4/mmm", "lattice_lengths_A": [3.204, 3.204, 7.795], "face": "(001)", "cells_in_the_ending": 1, "outer_planes_before_relaxing": "Si, W at 1.3 Å, Si at 2.6 Å", "on_the_relaxed_bare_face": "each element's outermost atom lies at a depth of 0.0 Å for Si and 1.2 Å for W", "note": "The lattice lengths are the unstrained crystal's, and the bare levels the strained film's.", "bare_work_function_eV": 4.6}, "fit": "8 cells of WSi₂(001) on 5 of NaBr(100), with [1-10] along [01-3], in 86.7 Å² and 142 atoms; the film is strained by +2.8% and +2.8% in the plane and −0.9% along its normal", "values": {"electron_barrier_eV": 2.34, "hole_barrier_eV": 3.0, "work_of_separation_J_per_m2": 0.32, "shortest_distance_across_A": 2.79, "interface_dipole_eV": 0.71}, "standard_errors": {}, "definitions": {"electron_barrier_eV": "The substrate's conduction edge less the Fermi level.", "hole_barrier_eV": "The Fermi level less the substrate's valence edge.", "work_of_separation_J_per_m2": "The energy to part the interface into two relaxed slabs, with the film still strained.", "shortest_distance_across_A": "The shortest distance between an atom of the substrate and one of the film.", "interface_dipole_eV": "How far joining raises the film's levels against the substrate's, from where a common vacuum level puts them."}, "search": ["the learned potential PET-MAD, with D3's dispersion, relaxed 32 placings, and has a work of separation of 0.42 J/m² for this one", "NaBr ends, before relaxing and in one cell of its face, in NaBr, NaBr at 2.9 Å", "WSi₂ ends, before relaxing and in one cell of its face, in Si, W at 1.3 Å, Si at 2.6 Å"], "other_endings": [], "bonding": "shortest distance across 2.79 Å (Si–Br, the film's atom first); contacts within 1.17 times their covalent radii and 0.7 Å of both atoms' shortest: Si–Na 1.2 per nm² at 3.14 Å", "structure": {"cell_A": [[4.165, 8.33, 0.0], [-8.33, 4.165, 0.0], [0.0, 0.0, 44.8]], "symbols": "Na Br Na Br Na Br Na Br Na Br Na Br Na Br Na Br Na Br Na Br Na Br Na Br Na Br Na Br Na Br Na Br Na Br Na Br Na Br Na Br Na Br Na Br Na Br Na Br Na Br Na Br Na Br Na Br Na Br Na Br Na Br Na Br Na Br Na Br Na Br Si W Si Si W Si Si W Si Si W Si Si W Si Si W Si Si W Si Si W Si Si W Si Si W Si Si W Si Si W Si Si W Si Si W Si Si W Si Si W Si Si W Si Si W Si Si W Si Si W Si Si W Si Si W Si Si W Si Si W Si", "substrate_atoms": 70, "positions_from_the_learned_potential_A": [[-4.16, 4.16, 7.13], [-2.08, 6.24, 7.0], [-2.07, 6.25, 9.99], [-4.17, 4.16, 10.03], [-4.16, 4.16, 12.96], [-2.08, 6.25, 12.96], [-2.08, 6.25, 15.91], [-4.16, 4.16, 15.91], [-4.16, 4.16, 18.85], [-2.08, 6.25, 18.85], [-2.09, 6.25, 21.74], [-4.16, 4.14, 21.85], [-4.29, 4.21, 24.77], [-2.15, 6.22, 24.64], [-4.16, 8.33, 7.13], [-2.08, 10.41, 7.0], [-2.07, 10.41, 9.99], [-4.17, 8.33, 10.03], [-4.16, 8.33, 12.96], [-2.08, 10.41, 12.96], [-2.08, 10.41, 15.91], [-4.16, 8.33, 15.91], [-4.16, 8.33, 18.85], [-2.08, 10.41, 18.85], [-2.08, 10.4, 21.76], [-4.17, 8.34, 21.76], [-4.17, 8.32, 24.61], [-2.04, 10.31, 24.71], [-4.16, 12.49, 7.13], [-6.25, 6.24, 7.0], [-6.24, 6.25, 9.99], [-4.17, 12.49, 10.03], [0.0, 0.0, 12.96], [-6.25, 6.25, 12.96], [-6.25, 6.25, 15.91], [0.0, 0.0, 15.91], [0.0, 0.0, 18.85], [-6.25, 6.25, 18.85], [-6.25, 6.25, 21.75], [-0.01, 0.02, 21.86], [-8.21, 4.17, 24.79], [-6.29, 6.32, 24.66], [0.0, 4.16, 7.13], [2.08, 6.24, 7.0], [2.09, 6.25, 9.99], [-0.0, 4.16, 10.03], [0.0, 4.16, 12.96], [2.08, 6.25, 12.96], [2.08, 6.25, 15.91], [0.0, 4.16, 15.91], [0.0, 4.16, 18.85], [2.08, 6.25, 18.85], [2.09, 6.26, 21.76], [-0.02, 4.16, 21.86], [0.01, 4.27, 24.77], [2.17, 6.32, 24.76], [0.0, 8.33, 7.13], [-2.08, 2.08, 7.0], [-2.07, 2.08, 9.99], [-0.0, 8.33, 10.03], [0.0, 8.33, 12.96], [-2.08, 2.08, 12.96], [-2.08, 2.08, 15.91], [0.0, 8.33, 15.91], [0.0, 8.33, 18.85], [-2.08, 2.08, 18.85], [-2.09, 2.08, 21.72], [0.03, 8.34, 21.86], [-0.04, 8.21, 24.81], [-2.15, 2.1, 25.18], [2.88, 7.26, 37.8], [0.79, 8.3, 36.59], [2.88, 7.26, 35.33], [0.8, 8.31, 34.04], [2.88, 7.27, 32.78], [0.79, 8.31, 31.5], [2.86, 7.27, 30.23], [0.79, 8.31, 28.93], [2.85, 7.22, 27.78], [0.79, 3.1, 37.8], [-1.29, 4.14, 36.59], [0.79, 3.1, 35.33], [-1.29, 4.14, 34.04], [0.8, 3.1, 32.78], [-1.28, 4.14, 31.5], [0.8, 3.08, 30.22], [-1.28, 4.15, 28.96], [0.82, 3.08, 27.76], [-4.41, 8.3, 37.8], [1.83, 5.18, 36.59], [-4.41, 8.3, 35.33], [1.84, 5.18, 34.04], [-4.41, 8.31, 32.78], [1.84, 5.18, 31.51], [-4.41, 8.31, 30.21], [1.84, 5.16, 28.98], [-4.41, 8.3, 27.73], [-1.29, 9.34, 37.8], [-3.37, 10.39, 36.59], [-1.29, 9.35, 35.33], [-3.37, 10.39, 34.04], [-1.29, 9.35, 32.78], [-3.37, 10.39, 31.5], [-1.28, 9.36, 30.23], [-3.39, 10.39, 28.97], [-1.33, 9.38, 27.78], [-6.49, 4.14, 37.8], [-0.25, 1.02, 36.59], [-6.49, 4.14, 35.33], [-0.25, 1.02, 34.04], [-6.49, 4.14, 32.78], [-0.24, 1.01, 31.5], [-6.49, 4.14, 30.22], [-0.24, 1.01, 28.95], [-6.48, 4.14, 27.75], [-3.37, 5.18, 37.8], [-5.45, 6.22, 36.59], [-3.37, 5.18, 35.33], [-5.45, 6.22, 34.04], [-3.37, 5.18, 32.78], [-5.45, 6.22, 31.5], [-3.35, 5.18, 30.22], [-5.43, 6.22, 28.98], [-3.35, 5.21, 27.76], [-0.25, 6.22, 37.8], [-2.33, 7.26, 36.59], [-0.25, 6.22, 35.33], [-2.33, 7.26, 34.04], [-0.25, 6.22, 32.78], [-2.33, 7.27, 31.5], [-0.24, 6.23, 30.22], [-2.33, 7.28, 28.97], [-0.25, 6.21, 27.75], [-2.33, 2.06, 37.8], [-4.41, 3.1, 36.59], [-2.33, 2.06, 35.33], [-4.41, 3.1, 34.04], [-2.33, 2.06, 32.78], [-4.41, 3.1, 31.5], [-2.33, 2.05, 30.24], [-4.41, 3.11, 28.95], [-2.31, 2.07, 27.78]], "relaxed_positions_A": [[-4.16, 4.16, 7.13], [-2.08, 6.24, 7.0], [-2.07, 6.25, 9.99], [-4.17, 4.16, 10.03], [-4.16, 4.16, 12.96], [-2.08, 6.25, 12.96], [-2.08, 6.25, 15.91], [-4.16, 4.16, 15.91], [-4.16, 4.16, 18.85], [-2.08, 6.25, 18.85], [-2.08, 6.25, 21.76], [-4.16, 4.15, 21.81], [-4.26, 4.21, 24.76], [-2.12, 6.22, 24.64], [-4.16, 8.33, 7.13], [-2.08, 10.41, 7.0], [-2.07, 10.41, 9.99], [-4.17, 8.33, 10.03], [-4.16, 8.33, 12.96], [-2.08, 10.41, 12.96], [-2.08, 10.41, 15.91], [-4.16, 8.33, 15.91], [-4.16, 8.33, 18.85], [-2.08, 10.41, 18.85], [-2.09, 10.42, 21.77], [-4.17, 8.33, 21.75], [-4.18, 8.32, 24.65], [-2.07, 10.39, 24.66], [-4.16, 12.49, 7.13], [-6.25, 6.24, 7.0], [-6.24, 6.25, 9.99], [-4.17, 12.49, 10.03], [0.0, 0.0, 12.96], [-6.25, 6.25, 12.96], [-6.25, 6.25, 15.91], [0.0, 0.0, 15.91], [0.0, 0.0, 18.85], [-6.25, 6.25, 18.85], [-6.25, 6.24, 21.77], [-0.02, 0.02, 21.82], [-8.28, 4.14, 24.78], [-6.29, 6.27, 24.65], [0.0, 4.16, 7.13], [2.08, 6.24, 7.0], [2.09, 6.25, 9.99], [-0.0, 4.16, 10.03], [0.0, 4.16, 12.96], [2.08, 6.25, 12.96], [2.08, 6.25, 15.91], [0.0, 4.16, 15.91], [0.0, 4.16, 18.85], [2.08, 6.25, 18.85], [2.07, 6.25, 21.77], [-0.03, 4.15, 21.81], [0.01, 4.24, 24.77], [2.1, 6.28, 24.67], [0.0, 8.33, 7.13], [-2.08, 2.08, 7.0], [-2.07, 2.08, 9.99], [-0.0, 8.33, 10.03], [0.0, 8.33, 12.96], [-2.08, 2.08, 12.96], [-2.08, 2.08, 15.91], [0.0, 8.33, 15.91], [0.0, 8.33, 18.85], [-2.08, 2.08, 18.85], [-2.09, 2.08, 21.79], [0.01, 8.35, 21.81], [-0.05, 8.25, 24.78], [-2.14, 2.08, 25.05], [2.89, 7.26, 37.85], [0.8, 8.3, 36.65], [2.89, 7.26, 35.39], [0.81, 8.3, 34.1], [2.89, 7.26, 32.83], [0.81, 8.3, 31.54], [2.89, 7.26, 30.27], [0.81, 8.3, 28.97], [2.88, 7.24, 27.82], [0.81, 3.1, 37.85], [-1.28, 4.14, 36.65], [0.81, 3.1, 35.39], [-1.28, 4.14, 34.1], [0.81, 3.1, 32.83], [-1.28, 4.14, 31.54], [0.81, 3.09, 30.27], [-1.27, 4.15, 28.99], [0.83, 3.09, 27.81], [-4.4, 8.3, 37.85], [1.85, 5.18, 36.65], [-4.4, 8.3, 35.39], [1.85, 5.18, 34.1], [-4.4, 8.31, 32.83], [1.85, 5.18, 31.54], [-4.4, 8.31, 30.26], [1.86, 5.17, 29.01], [-4.4, 8.3, 27.77], [-1.28, 9.34, 37.85], [-3.36, 10.39, 36.65], [-1.28, 9.34, 35.39], [-3.36, 10.39, 34.1], [-1.28, 9.35, 32.83], [-3.36, 10.39, 31.54], [-1.28, 9.35, 30.27], [-3.37, 10.38, 29.01], [-1.3, 9.35, 27.82], [-6.48, 4.14, 37.85], [-0.24, 1.01, 36.65], [-6.48, 4.14, 35.39], [-0.23, 1.02, 34.1], [-6.48, 4.14, 32.83], [-0.23, 1.02, 31.54], [-6.48, 4.14, 30.26], [-0.22, 1.02, 28.98], [-6.47, 4.14, 27.8], [-3.36, 5.18, 37.85], [-5.44, 6.22, 36.65], [-3.36, 5.18, 35.39], [-5.44, 6.22, 34.1], [-3.36, 5.18, 32.83], [-5.44, 6.23, 31.54], [-3.35, 5.19, 30.27], [-5.43, 6.23, 29.02], [-3.35, 5.2, 27.8], [-0.24, 6.22, 37.85], [-2.32, 7.26, 36.65], [-0.24, 6.22, 35.39], [-2.32, 7.26, 34.1], [-0.23, 6.22, 32.83], [-2.32, 7.27, 31.54], [-0.23, 6.23, 30.26], [-2.33, 7.27, 29.02], [-0.24, 6.22, 27.8], [-2.32, 2.05, 37.85], [-4.4, 3.1, 36.65], [-2.32, 2.06, 35.39], [-4.4, 3.1, 34.1], [-2.32, 2.06, 32.83], [-4.4, 3.1, 31.54], [-2.31, 2.06, 30.28], [-4.4, 3.1, 28.98], [-2.3, 2.06, 27.83]], "largest_force_eV_per_A": 0.049}, "run_times": ["structure search with the learned potential PET-MAD and D3 (142 atoms): 105 s on 16 vCPUs (Intel Xeon).", "r²SCAN+rVV10 potentials and edges of a bulk crystal in our DFT code (2 atoms): 4 s on 16 vCPUs (AMD EPYC).", "HSE06 band edges of a bulk crystal in our DFT code (2 atoms): 5 s on 16 vCPUs (AMD EPYC).", "r²SCAN+rVV10 relaxation of a slab in our DFT code, 3 runs (70 to 142 atoms): 43 to 599 s each on 16 vCPUs (Intel Xeon).", "r²SCAN+rVV10 single point of a slab in our DFT code, 3 runs (70 to 142 atoms): 29 to 251 s each on 16 vCPUs (AMD EPYC, Intel Xeon)."]}